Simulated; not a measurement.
{"series": "Wet etching by HF with H₃O⁺, with 3 further water molecules: M(OH)₂(H₂O)–OM(OH)₂(H₂O)", "what_changes": "the element M", "about": "These values are gathered from the members' own records, and the series may have further members that aren't given here. A pair of members is compared in the methods that have both. The methods disagree on it if two put it in opposite orders, each by more than any stated margin, and it's otherwise too close to tell if one is within that margin. Signs are counted likewise. A percentage is null where the mean size is within the margin. Agreement between methods doesn't show that they're right.", "quantities": [{"quantity": "the free-energy barrier at 25 °C, in kJ/mol, as the largest rise from the separate reactants, their complex or an intermediate", "methods_and_checks": ["Each cluster is a free molecule, whose name gives the bond that breaks after a dash, or as atoms 1 and 2 of its SMILES, and one step's rate isn't a film's etch rate. The functionals' values are def2-TZVPD single points by PySCF 2.15.1, in SMD water unless another continuum is named, on B3LYP-D4's structures, which a learned potential proposed, and with B3LYP-D4's vibrations. Any CCSD(T) is Psi4 1.11's DLPNO, with MP2's correction to the basis limit and ωB97M-V's solvation. The separate reactants are the cluster alone, and the etchant with its waters, each at 1 mol/L but for water, which is pure. Every method's barrier is along the path whose top is the lowest found by ωB97M-V, though it may start from a minimum beside that path, and every method's highest free energy is on that same path, which needn't be the lowest by the other methods. These calculations missed their check against measurements. ωB97M-V's barriers are 13 kJ/mol (17%) off on average for molecules in water, and order 49 of 53 clearly different pairs rightly, but its differences are about as far off as the measured ones are large. Against films' etch rates it's 27 kJ/mol (30%) off for Si, Ge and their compounds, and 44 (54%) too low for metals' oxides. It orders only 24 of 35 clear pairs of films rightly, and wrongly makes nitride faster than silica in dilute HF, and Ge slower than Si in H₂O₂.", "A metal starts with at most four neighbours here, fewer than it has in many solids, and so may react far more easily than its film. Its levels include its uptake of water, which is taken to be fast, so they aren't like for like with a nonmetal's. It can take up only the case's own few waters, which it shares with any second metal, so it may still have too few.", "The etchant's parts start together, and the cost of bringing them together from a dilute bath is left out."], "members": [{"member": "Ga(OH)₂(H₂O)–OGa(OH)₂(H₂O)", "note": "Binding first. Its zero leaves out the coming together of HF and H₃O⁺ from a dilute bath, whose free energy is +21 kJ/mol by ωB97M-V at 1 mol/L, from three waters round each. The cluster's form has OH(Ga) and OH(Ga)(Ga) in place of the named form's O(Ga)(Ga) and OH₂(Ga), since none was found that is clearly lower by ωB97M-V.", "ωB97M-V": 51.1, "PBE0-D3(BJ)": 46.2, "r²SCAN-D4": 48.5, "LC-ωPBE-D3(BJ)": 49.4, "ωB97M-V in C-PCM": 60.8}, {"member": "In(OH)₂(H₂O)–OIn(OH)₂(H₂O)", "note": "Binding first. Its zero leaves out the coming together of HF and H₃O⁺ from a dilute bath, whose free energy is +21 kJ/mol by ωB97M-V at 1 mol/L, from three waters round each. The cluster's form has OH(In) and OH(In)(In) in place of the named form's O(In)(In) and OH₂(In), since none was found that is clearly lower by ωB97M-V. Its record lists a doubt.", "ωB97M-V": 51.1, "PBE0-D3(BJ)": 40.8, "r²SCAN-D4": 45.1, "LC-ωPBE-D3(BJ)": 43.6, "ωB97M-V in C-PCM": 67.0}, {"member": "Sc(OH)₂(H₂O)–OSc(OH)₂(H₂O)", "note": "Binding first. Its zero leaves out the coming together of HF and H₃O⁺ from a dilute bath, whose free energy is +21 kJ/mol by ωB97M-V at 1 mol/L, from three waters round each. The cluster's form has OH(Sc) and OH(Sc)(Sc) in place of the named form's O(Sc)(Sc) and OH₂(Sc), since none was found that is clearly lower by ωB97M-V.", "ωB97M-V": 47.4, "PBE0-D3(BJ)": 51.5, "r²SCAN-D4": 47.4, "LC-ωPBE-D3(BJ)": 48.6, "ωB97M-V in C-PCM": 48.0}, {"member": "Y(OH)₂(H₂O)–OY(OH)₂(H₂O)", "note": "Binding first. Its zero leaves out the coming together of HF and H₃O⁺ from a dilute bath, whose free energy is +21 kJ/mol by ωB97M-V at 1 mol/L, from three waters round each. The cluster's form has OH(Y) and OH(Y)(Y) in place of the named form's O(Y)(Y) and OH₂(Y), since none was found that is clearly lower by ωB97M-V.", "ωB97M-V": 42.5, "PBE0-D3(BJ)": 42.5, "r²SCAN-D4": 38.1, "LC-ωPBE-D3(BJ)": 42.0, "ωB97M-V in C-PCM": 55.3}], "agreement": {"margin": 4.0, "all methods": {"on_each_member's_sign": {"agree": 4, "disagree": 0}, "on_each_pair's_order": {"agree": 0, "disagree": 4, "too_close_to_tell": 2}}, "PBE0-D3(BJ) against ωB97M-V": {"on_each_member's_sign": {"agree": 4, "disagree": 0}, "on_each_pair's_order": {"agree": 1, "disagree": 0, "too_close_to_tell": 5}, "mean_difference": -2.78, "mean_absolute_difference_as_percent_of_the_mean_size": 10.0, "mean_absolute_difference_in_changes_between_members_as_percent_of_their_mean_size": 163.1}, "r²SCAN-D4 against ωB97M-V": {"on_each_member's_sign": {"agree": 4, "disagree": 0}, "on_each_pair's_order": {"agree": 3, "disagree": 0, "too_close_to_tell": 3}, "mean_difference": -3.25, "mean_absolute_difference_as_percent_of_the_mean_size": 6.8, "mean_absolute_difference_in_changes_between_members_as_percent_of_their_mean_size": 67.1}, "LC-ωPBE-D3(BJ) against ωB97M-V": {"on_each_member's_sign": {"agree": 4, "disagree": 0}, "on_each_pair's_order": {"agree": 2, "disagree": 0, "too_close_to_tell": 4}, "mean_difference": -2.12, "mean_absolute_difference_as_percent_of_the_mean_size": 5.7, "mean_absolute_difference_in_changes_between_members_as_percent_of_their_mean_size": 92.5}, "ωB97M-V in C-PCM against ωB97M-V": {"on_each_member's_sign": {"agree": 4, "disagree": 0}, "on_each_pair's_order": {"agree": 2, "disagree": 1, "too_close_to_tell": 3}, "mean_difference": 9.75, "mean_absolute_difference_as_percent_of_the_mean_size": 20.3, "mean_absolute_difference_in_changes_between_members_as_percent_of_their_mean_size": 166.1}}}, {"quantity": "the path's highest free energy above the separate reactants at 25 °C, in kJ/mol", "methods_and_checks": ["Each cluster is a free molecule, whose name gives the bond that breaks after a dash, or as atoms 1 and 2 of its SMILES, and one step's rate isn't a film's etch rate. The functionals' values are def2-TZVPD single points by PySCF 2.15.1, in SMD water unless another continuum is named, on B3LYP-D4's structures, which a learned potential proposed, and with B3LYP-D4's vibrations. Any CCSD(T) is Psi4 1.11's DLPNO, with MP2's correction to the basis limit and ωB97M-V's solvation. The separate reactants are the cluster alone, and the etchant with its waters, each at 1 mol/L but for water, which is pure. Every method's barrier is along the path whose top is the lowest found by ωB97M-V, though it may start from a minimum beside that path, and every method's highest free energy is on that same path, which needn't be the lowest by the other methods. These calculations missed their check against measurements. ωB97M-V's barriers are 13 kJ/mol (17%) off on average for molecules in water, and order 49 of 53 clearly different pairs rightly, but its differences are about as far off as the measured ones are large. Against films' etch rates it's 27 kJ/mol (30%) off for Si, Ge and their compounds, and 44 (54%) too low for metals' oxides. It orders only 24 of 35 clear pairs of films rightly, and wrongly makes nitride faster than silica in dilute HF, and Ge slower than Si in H₂O₂.", "A metal starts with at most four neighbours here, fewer than it has in many solids, and so may react far more easily than its film. Its levels include its uptake of water, which is taken to be fast, so they aren't like for like with a nonmetal's. It can take up only the case's own few waters, which it shares with any second metal, so it may still have too few.", "The etchant's parts start together, and the cost of bringing them together from a dilute bath is left out."], "members": [{"member": "Ga(OH)₂(H₂O)–OGa(OH)₂(H₂O)", "ωB97M-V": -37.3, "PBE0-D3(BJ)": -20.4, "r²SCAN-D4": -39.2, "LC-ωPBE-D3(BJ)": -25.1, "ωB97M-V in C-PCM": -46.7}, {"member": "In(OH)₂(H₂O)–OIn(OH)₂(H₂O)", "ωB97M-V": -102.8, "PBE0-D3(BJ)": -73.1, "r²SCAN-D4": -105.8, "LC-ωPBE-D3(BJ)": -91.5, "ωB97M-V in C-PCM": -121.3}, {"member": "Sc(OH)₂(H₂O)–OSc(OH)₂(H₂O)", "ωB97M-V": -147.5, "PBE0-D3(BJ)": -119.6, "r²SCAN-D4": -135.1, "LC-ωPBE-D3(BJ)": -134.2, "ωB97M-V in C-PCM": -176.7}, {"member": "Y(OH)₂(H₂O)–OY(OH)₂(H₂O)", "ωB97M-V": -181.2, "PBE0-D3(BJ)": -146.2, "r²SCAN-D4": -166.0, "LC-ωPBE-D3(BJ)": -168.6, "ωB97M-V in C-PCM": -234.3}], "agreement": {"margin": 4.0, "all methods": {"on_each_member's_sign": {"agree": 4, "disagree": 0}, "on_each_pair's_order": {"agree": 6, "disagree": 0}}, "PBE0-D3(BJ) against ωB97M-V": {"on_each_member's_sign": {"agree": 4, "disagree": 0}, "on_each_pair's_order": {"agree": 6, "disagree": 0}, "mean_difference": 27.4, "mean_absolute_difference_as_percent_of_the_mean_size": 23.4, "mean_absolute_difference_in_changes_between_members_as_percent_of_their_mean_size": 11.8}, "r²SCAN-D4 against ωB97M-V": {"on_each_member's_sign": {"agree": 4, "disagree": 0}, "on_each_pair's_order": {"agree": 6, "disagree": 0}, "mean_difference": 5.67, "mean_absolute_difference_as_percent_of_the_mean_size": 6.9, "mean_absolute_difference_in_changes_between_members_as_percent_of_their_mean_size": 14.5}, "LC-ωPBE-D3(BJ) against ωB97M-V": {"on_each_member's_sign": {"agree": 4, "disagree": 0}, "on_each_pair's_order": {"agree": 6, "disagree": 0}, "mean_difference": 12.3, "mean_absolute_difference_as_percent_of_the_mean_size": 10.5, "mean_absolute_difference_in_changes_between_members_as_percent_of_their_mean_size": 1.3}, "ωB97M-V in C-PCM against ωB97M-V": {"on_each_member's_sign": {"agree": 4, "disagree": 0}, "on_each_pair's_order": {"agree": 6, "disagree": 0}, "mean_difference": -27.6, "mean_absolute_difference_as_percent_of_the_mean_size": 23.5, "mean_absolute_difference_in_changes_between_members_as_percent_of_their_mean_size": 29.8}}}]}